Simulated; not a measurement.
{"series": "Adsorption of the compounds MCl4 on amorphous Si₃N₄ with 4.3 F and 4.3 NH per nm², beyond DFT", "what_changes": "the central atom M", "about": "These values are gathered from the members' own records, and the series may have further members that aren't given here. A pair of members is compared in the methods that have both. The methods disagree on it if two put it in opposite orders, each by more than any stated margin, and it's otherwise too close to tell if one is within that margin. Signs are counted likewise. A percentage is null where the mean size is within the margin. Agreement between methods doesn't show that they're right.", "quantities": [{"quantity": "adsorption energy, in eV", "methods_and_checks": ["Plane-wave PAW DFT, with one adsorbate in a periodic slab's cell. A learned potential proposed the poses, r²SCAN+rVV10 relaxed the best, and the other functionals took its lowest structure, which they relaxed again on metals and left as it was elsewhere, so another form may be lower in them. Each value is for the lowest structure found in which the adsorbate stays whole, counted from the clean slab and the free adsorbate, and is negative for binding. A member that reacted in every start, or in effect in its lowest structure, is missing. Reactions weren't searched for and no barrier was calculated, so a member with no remark on a lower product may be only metastable too. Members can also differ in their cell, as each one's coverage shows, and unlike surfaces in their slab's thickness and in how fully they're ended. The methods beyond DFT are single points on r²SCAN+rVV10's structures. The RPA takes the whole slab and PBEsol's orbitals, and rSE adds renormalised single excitations. A CCSD(T)-corrected value is RPA+rSE's on the slab, or failing that r²SCAN+rVV10's, plus CCSD(T)'s difference from it on a capped cluster."], "members": [{"member": "SiCl4", "note": "0.9 per nm²; no bond to the surface; counted from a metastable form of the clean slab; in r²SCAN+rVV10 its class is unchecked against measurements; in CCSD(T) its class is unchecked against measurements", "CCSD(T)-corrected": -0.41, "RPA+rSE": -0.42, "RPA": -0.33, "r²SCAN+rVV10": -0.47, "rev-vdW-DF2": -0.42, "RPBE-D3": -0.45, "HSE06-D3": -0.6, "ωB97M-V": -0.54}, {"member": "HfCl4", "note": "0.9 per nm²; Hf bonded to the surface's N at 2.38 Å, hydrogen-bonded; counted from a metastable form of the clean slab; in r²SCAN+rVV10 its class is unchecked against measurements; in CCSD(T) its class is unchecked against measurements", "CCSD(T)-corrected": -0.97, "RPA+rSE": -1.0, "RPA": -0.83, "r²SCAN+rVV10": -0.98, "rev-vdW-DF2": -0.8, "RPBE-D3": -0.86, "HSE06-D3": -1.17, "ωB97M-V": -1.08}], "agreement": {"margin": 0.05, "all methods": {"on_each_member's_sign": {"agree": 2, "disagree": 0}, "on_each_pair's_order": {"agree": 1, "disagree": 0}}, "RPA+rSE against CCSD(T)-corrected": {"on_each_member's_sign": {"agree": 2, "disagree": 0}, "on_each_pair's_order": {"agree": 1, "disagree": 0}, "mean_difference": -0.02, "mean_absolute_difference_as_percent_of_the_mean_size": 2.9, "mean_absolute_difference_in_changes_between_members_as_percent_of_their_mean_size": 3.6}, "RPA against CCSD(T)-corrected": {"on_each_member's_sign": {"agree": 2, "disagree": 0}, "on_each_pair's_order": {"agree": 1, "disagree": 0}, "mean_difference": 0.11, "mean_absolute_difference_as_percent_of_the_mean_size": 15.9, "mean_absolute_difference_in_changes_between_members_as_percent_of_their_mean_size": 10.7}, "r²SCAN+rVV10 against CCSD(T)-corrected": {"on_each_member's_sign": {"agree": 2, "disagree": 0}, "on_each_pair's_order": {"agree": 1, "disagree": 0}, "mean_difference": -0.035, "mean_absolute_difference_as_percent_of_the_mean_size": 5.1, "mean_absolute_difference_in_changes_between_members_as_percent_of_their_mean_size": 8.9}, "rev-vdW-DF2 against CCSD(T)-corrected": {"on_each_member's_sign": {"agree": 2, "disagree": 0}, "on_each_pair's_order": {"agree": 1, "disagree": 0}, "mean_difference": 0.08, "mean_absolute_difference_as_percent_of_the_mean_size": 13.0, "mean_absolute_difference_in_changes_between_members_as_percent_of_their_mean_size": 32.1}, "RPBE-D3 against CCSD(T)-corrected": {"on_each_member's_sign": {"agree": 2, "disagree": 0}, "on_each_pair's_order": {"agree": 1, "disagree": 0}, "mean_difference": 0.035, "mean_absolute_difference_as_percent_of_the_mean_size": 10.9, "mean_absolute_difference_in_changes_between_members_as_percent_of_their_mean_size": 26.8}, "HSE06-D3 against CCSD(T)-corrected": {"on_each_member's_sign": {"agree": 2, "disagree": 0}, "on_each_pair's_order": {"agree": 1, "disagree": 0}, "mean_difference": -0.195, "mean_absolute_difference_as_percent_of_the_mean_size": 28.3, "mean_absolute_difference_in_changes_between_members_as_percent_of_their_mean_size": 1.8}, "ωB97M-V against CCSD(T)-corrected": {"on_each_member's_sign": {"agree": 2, "disagree": 0}, "on_each_pair's_order": {"agree": 1, "disagree": 0}, "mean_difference": -0.12, "mean_absolute_difference_as_percent_of_the_mean_size": 17.4, "mean_absolute_difference_in_changes_between_members_as_percent_of_their_mean_size": 3.6}}}]}